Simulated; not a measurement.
{"material": "A monolayer of TiOCl₂, of NbOI₂'s type, with 180° walls", "series": ["180° walls in monolayers of NbOI₂'s type, with X and Cl: the element X changes", "180° walls in monolayers of NbOI₂'s type, with Ti and X: the element X changes"], "method": "Plane-wave PAW DFT in VASP, with static nuclei and no spin or spin–orbit coupling, for a free-standing layer. The layer's type of structure is assumed, and it may never have been made in that form. Stripes of the two polarities, with two uncharged walls along the first lattice vector, are relaxed in r²SCAN+rVV10, PBEsol and LDA, each on its own uniform layer's lattice, at 500 eV and 7×2 k-points in the wider cell. The starts aren't shaken, so a wall may be at a minimum or at the top of its barrier to motion, and no reconstruction was searched for. The FFT grids are set by hand, so that compared runs share them, and VASP warns wherever one is under its accurate size.", "definitions": "The layer has metal–oxygen chains along x, which halogens bridge along y, in a rectangular cell of 8 atoms. Its polar shift is the metals' along x, from midway between their oxygens. The pairing is the difference between the long and short metal–metal distances along y. A wall's energy is half the stripes' over the uniform layer's in the same cell, per length, and is negative if stripes are preferred. It's a lone wall's only where the stripes reach nearly the whole uniform shift. Its width is twice the uniform shift over the steepest gradient between rows, and so can't be much under their spacing.", "known_errors": ["These walls weren't checked against measurements. Their energy follows the depth of the polar well, which differs widely between the methods."], "walls that start between two chains, in a period of 2 cells": {"energy_of_a_wall_meV_per_A": {"r²SCAN+rVV10": -0.42, "PBEsol": 0.2, "LDA": 0.29}, "share_of_the_uniform_shift_that_the_stripes_reach": {"r²SCAN+rVV10": 1.0, "PBEsol": 1.0, "LDA": 1.0}, "r²SCAN+rVV10": {"distance_between_walls_A": 6.9, "polar_shift_of_each_row_A": [-0.19, -0.19, 0.19, 0.19], "polar_shift_with_no_walls_A": 0.189}}, "walls that start between two chains, in a period of 4 cells": {"energy_of_a_wall_meV_per_A": {"r²SCAN+rVV10": -0.43, "PBEsol": 0.2, "LDA": 0.27}, "width_A": {"r²SCAN+rVV10": 3.5, "PBEsol": 3.4, "LDA": 3.4}, "share_of_the_uniform_shift_that_the_stripes_reach": {"r²SCAN+rVV10": 1.0, "PBEsol": 1.0, "LDA": 1.0}, "r²SCAN+rVV10": {"distance_between_walls_A": 13.9, "polar_shift_of_each_row_A": [-0.189, -0.189, 0.189, 0.189, 0.189, 0.189, -0.189, -0.189], "polar_shift_with_no_walls_A": 0.189}}, "methods_agree_on_its_energy's_sign": "no", "r²SCAN+rVV10_structure_of_the_wider_stripes_with_walls_between_two_chains": {"cell_A": [[3.7471, 0.0, 0.0], [0.0, 27.7618, 0.0], [0.0, 0.0, 18.0]], "fractional_positions": {"Ti": "0.9546 0.9375 0.5000; 0.9551 0.0626 0.5000; 0.0712 0.1874 0.5000; 0.0717 0.3125 0.5000; 0.0717 0.4375 0.5000; 0.0712 0.5626 0.5000; 0.9551 0.6874 0.5000; 0.9546 0.8125 0.5000", "O": "0.5050 0.9375 0.5000; 0.5056 0.0625 0.5000; 0.5207 0.1875 0.5000; 0.5213 0.3125 0.5000; 0.5213 0.4375 0.5000; 0.5207 0.5625 0.5000; 0.5056 0.6875 0.5000; 0.5050 0.8125 0.5000", "Cl": "0.0115 0.0001 0.5933; 0.0115 0.0001 0.4067; 0.0132 0.1250 0.5935; 0.0132 0.1250 0.4065; 0.0148 0.2499 0.5933; 0.0148 0.2499 0.4067; 0.0150 0.3750 0.5933; 0.0150 0.3750 0.4067; 0.0148 0.5001 0.5933; 0.0148 0.5001 0.4067; 0.0132 0.6250 0.5935; 0.0132 0.6250 0.4065; 0.0115 0.7499 0.5933; 0.0115 0.7499 0.4067; 0.0113 0.8750 0.5933; 0.0113 0.8750 0.4067"}}, "run_times": ["r²SCAN+rVV10 relaxation in VASP, 6 runs (8 to 16 atoms): 404 to 1,789 s each on 16 vCPUs (AMD EPYC, Intel Xeon).", "r²SCAN+rVV10 relaxation in VASP, 4 runs (8 to 32 atoms): 1,090 to 3,004 s each on 32 vCPUs (AMD EPYC).", "r²SCAN+rVV10 single points in VASP, 3 runs (16 atoms): 305 to 474 s each on 16 vCPUs (AMD EPYC).", "r²SCAN+rVV10 single points in VASP, 3 runs (32 atoms): 1,235 to 1,417 s each on 32 vCPUs (AMD EPYC, Intel Xeon).", "PBEsol relaxation in VASP, 2 runs (8 atoms): 348 to 1,551 s each on 8 vCPUs (AMD EPYC, Intel Xeon).", "PBEsol relaxation in VASP, 4 runs (8 to 16 atoms): 240 to 926 s each on 16 vCPUs (AMD EPYC, Intel Xeon).", "PBEsol relaxation in VASP, 3 runs (32 atoms): 590 to 1,834 s each on 32 vCPUs (AMD EPYC, Intel Xeon).", "LDA relaxation in VASP, 2 runs (8 atoms): 409 to 1,540 s each on 8 vCPUs (AMD EPYC).", "LDA relaxation in VASP, 4 runs (8 to 16 atoms): 194 to 1,165 s each on 16 vCPUs (AMD EPYC, Intel Xeon).", "LDA relaxation in VASP, 3 runs (32 atoms): 1,020 to 1,290 s each on 32 vCPUs (AMD EPYC, Intel Xeon)."]}